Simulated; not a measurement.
{"formula": "Cs2NbAtBr5", "space_group": "Fmm2", "property": "effective masses", "method": {"name": "r²SCAN+rVV10 without spin–orbit coupling or phonons, as the bare bands' conductivity masses, averaged over each edge's carriers at 300 K", "program": "The DFT code and BoltzTraP2 26.3.1"}, "notes": ["A carrier's mass is the harmonic mean over directions.", "The distance to the next band is the least at one k-point, among the states within 0.1 eV of the edge.", "Spin–orbit coupling on its heavy atoms can change the masses markedly.", "The moments are held in their order, which a real crystal may have lost at 300 K. Another order, even of nearly the same energy, can halve or double a heavy mass.", "Values are capped at 50 mₑ. A heavier mass is only rough, and the interpolation's noise can make it far too light.", "The remaining notes are on the crystal's structure and ground state.", "Nearly all the compounds of At from which the hull is built are copies of like elements' compounds, so a missing competing phase is likelier than usual.", "Spin–orbit coupling, left out unless a result names it, is strong in At. In our r²SCAN tests it raised four astatides' formation energies by 0.2 eV per At atom, lowered KAtF₄'s by as much, and narrowed the astatides' gaps by up to 0.9 eV.", "Without a U, the gap in r²SCAN+rVV10 of a compound with moments on an open d shell can be several times too narrow.", "r²SCAN+rVV10 can choose the wrong magnetic order, or give one to a crystal that really has none."], "caution": "Some of these results are doubtful; see the notes after them.", "values": {"electron_mass_mₑ": 1.5, "electron_masses_by_direction_mₑ": {"along c": 0.9, "along a": 1.2, "along b": "over 50"}, "electron_density_of_states_mass_mₑ": 2.3, "effective_density_of_conduction_states_at_300_K_per_cm3": 8.8e+19, "distance_to_the_next_conduction_band_of_its_spin_eV": 0.11, "hole_mass_mₑ": 12, "hole_masses_by_direction_mₑ": {"along c": 8.4, "along b": 8.4, "along a": 46}, "hole_density_of_states_mass_mₑ": 10, "effective_density_of_valence_states_at_300_K_per_cm3": 7.9e+20, "distance_to_the_next_valence_band_of_its_spin_eV": 0.77}, "structure": {"cell": {"a": 10.597, "b": 11.262, "c": 10.985}, "sites": [["Cs", "8b", 0.25, 0.25, 0], ["Nb", "4a", 0, 0, 0.2491], ["At", "4a", 0, 0, 0.5149], ["Br", "4a", 0, 0, 0.012], ["Br", "8c", 0, 0.2317, 0.2502], ["Br", "8d", 0.2401, 0, 0.2556]], "relaxed_in": "r²SCAN+rVV10", "starting_structure": "a guess, made by putting other elements into another crystal's structure, with its cell estimated from like compounds, by learned potentials and a fit to DFT's volumes"}, "ground_state": {"method": "r²SCAN+rVV10", "program": "dft", "energy_above_hull_meV_per_atom": 13, "magnetic_order": "antiferromagnetic"}, "notes_on_the_results": {"notes": ["Electrons: 0.90 mₑ along c, 1.19 along a and 630 along b, with a harmonic mean of 1.53. Their density-of-states mass, with all bands and valleys, is 2.31 mₑ. At the edge's own wavevector, the next band of its spin lies 0.29 eV higher. Among the states within 0.1 eV of the edge, that vertical distance falls to about 0.11 eV.", "The gap of these bands, 0.35 eV, is well under HSE06's, 1.37, so their edges may be other states than the real ones, or have other shapes.", "The magnetic cell is twice as large as the crystal's primitive cell. That folds the bands, so the next band can be the same one, brought from another wavevector.", "The remaining notes are on the crystal's structure and ground state.", "The crystal's relaxation began in space group I4mm with 9 atoms in the primitive cell, and didn't keep that symmetry.", "One compound that might be among its lowest competing phases, Nb₁₂At₂₁Br (structure by analogy, space group Pcc2, with 68 atoms in its primitive cell), went uncalculated, so the energy above the hull may be too low."], "on_the_method": {"known_error": "We have no test on magnets or on bands as narrow as its holes', whose masses depend strongly on the functional, and whose real carriers often hop as small polarons."}}, "run_times": {"this_property": ["r²SCAN+rVV10 single point with band energies, 5 runs (18 atoms, 72 k-points, spin-polarised): from 81 s (bands at 24 k-points) to 13 min (bands at 320 k-points) on 16 vCPUs, summing to 29 min.", "BoltzTraP2, band interpolation and Boltzmann transport (18 atoms, 8 bands, 174 irreducible k-points): 3 s on 4 vCPUs (AMD EPYC).", "Together these used 7.7 vCPU-hours."]}}